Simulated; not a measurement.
{"material": "P4/nmm HfSiS(001) on C2/m Ca₃V₂O₈(100)", "family": "metals on semiconductors and insulators", "design": {"substrate": "Ca3V2O8", "film": "HfSiS", "fit": 1}, "method": "One abrupt interface between two stoichiometric slabs in vacuum, at 0 K, with the film strained to the substrate. Indices are on the axes of each space group's standard setting. Each crystal was relaxed beforehand in r²SCAN+rVV10 in VASP. The learned potential PET-MAD ranked its faces and endings, and with D3 chose the arrangement, and but for magnetic metals and some other magnets set the film's thinning and inner displacements and each slab's far face, which DFT holds as they are. r²SCAN+rVV10 in our DFT code (PAW, 480 eV, dipole correction) relaxed up to 6 Å on each side of the interface, and the same atoms of each slab alone, for up to three pairs of endings. The values are those of the pair with the highest work of separation less the cost of its two cuts, which is the potential's less what the bare slabs gain in DFT. Band edges are those of the unstrained bulk crystals in HSE06, plus any spin–orbit shift from r²SCAN in VASP, lined up by the atoms' potentials in each slab's middle, and followed to the interface along any field there.", "check_against_measurements": {"summary": "The barriers were compared with published measurements on 249 pairs, whatever face was measured and with a pair's two barriers related by its measured gap, and were 0.45 eV off for electrons and 0.53 for holes (root mean square), with the largest misses on wide gaps. Their differences between two substrates under one metal beat predicting none, though for electrons only narrowly without the gaps of over 5 eV, but those between two metals on one substrate didn't: they were 0.44 eV off against 0.38, though 70% of those measured at 0.2 eV or more had the right sign. The works were compared with those of 62 pairs, mostly from liquid drops on ceramics or glass and then raised by 28% (the median by which the solid metals' calculated surface energies exceed their liquids' measured surface tensions), and were 0.76 J/m² too high on average, most of all on nitrides, SiC and diamond, and their differences were worse than predicting none (1.04 against 0.54 J/m²). The dipole is unchecked. Where two metals' barriers were calculated to differ by 0.65 eV or more, the measured difference was typically a third of that, so a ranking of metals is the calculation's, and may not hold in real contacts. The 25 electron barriers that were calculated at 0.6 eV or less, with 1.5 eV or more for holes, were 0.5 eV too low on average. About a fifth of the library was added after this comparison: most of its magnets, ordered alloys and semimetals, every crystal of over 24 atoms, and those with Pr, Nd or a noble gas. Eleven electron barriers with those metals, seven of them Cr's, were then 0.77 eV off, or 0.43 without Cr on BN, which was 2.2 eV too low. Three more were stopped unfinished.", "properties": {"electron barrier": {"bar": "missed, with an error in a change of substrate of 0.63 eV, against a bar of 0.40 and 1.31 for predicting no change", "least_change_taken_as_resolved": "0.65 eV"}, "hole barrier": {"bar": "missed, with an error in a change of substrate of 0.80 eV, against a bar of 0.40 and 1.71 for predicting no change", "least_change_taken_as_resolved": "0.8 eV"}}, "failed": {"a barrier's change between two metals on one substrate": "an error of 0.44 eV, against a bar of 0.40 and 0.38 for predicting no change", "work of separation": "an error in a change of 1.04 J/m², against a bar of 0.45 and 0.54 for predicting no change"}}, "known_limit": "Against measurements of liquid metals on crystals with a gap, this method's works of separation did worse than predicting no change. They are those of ideal, clean faces, and can be many times the measured ones, above all on diamond, SiC and nitrides. Our DFT code often warns that a k-mesh, which is shifted off Γ, lacks the crystal's symmetry. For 107 bulk crystals with that warning, the HSE06 gaps were within 0.1 eV of VASP's. Its effect on the slabs is untested.", "warnings": ["Nothing tests how far the two crystals would react in time, or whether this interface could be grown. Other faces, endings or oxygen contents can give very different values."], "caution": "Some of these results are doubtful; see the notes after them.", "substrate": {"formula": "Ca3V2O8", "space_group": "C2/m", "lattice_lengths_A": [9.512, 5.483, 7.035], "face": "(100)", "cells_in_the_ending": 1, "outer_planes_before_relaxing": "O, CaO at 0.4 Å, V at 1.2 Å, CaO₂ at 1.9 Å (the cut goes through a plane of O₂, and leaves it partly filled, with O)", "on_the_relaxed_bare_face": "each element's outermost atom lies at a depth of 0.0 Å for O, 0.7 Å for Ca and 1.2 Å for V", "hse06_gap_eV": 5.0, "r2scan_rvv10_gap_without_spin_orbit_coupling_eV": 3.83, "spin_orbit_coupling_included": false, "bare_ionisation_energy_eV": 7.63, "bare_electron_affinity_eV": 2.63}, "film": {"formula": "HfSiS", "space_group": "P4/nmm", "lattice_lengths_A": [3.515, 3.515, 7.999], "face": "(001)", "cells_in_the_ending": 1, "outer_planes_before_relaxing": "S, Hf at 0.9 Å", "on_the_relaxed_bare_face": "each element's outermost atom lies at a depth of 0.0 Å for S, 1.0 Å for Hf and 3.1 Å for Si", "note": "The lattice lengths are the unstrained crystal's, and the bare levels the strained film's.", "bare_work_function_eV": 4.75}, "fit": "6 cells of HfSiS(001) on 2 of Ca₃V₂O₈(100), with [100] along [001], in 77.2 Å² and 202 atoms; the film is strained by +4.0% and +0.1% in the plane and −1.1% along its normal", "values": {"electron_barrier_eV": 0.65, "hole_barrier_eV": 4.35, "work_of_separation_J_per_m2": 0.8, "shortest_distance_across_A": 2.2, "interface_dipole_eV": 1.47}, "standard_errors": {}, "definitions": {"electron_barrier_eV": "The substrate's conduction edge less the Fermi level.", "hole_barrier_eV": "The Fermi level less the substrate's valence edge.", "work_of_separation_J_per_m2": "The energy to part the interface into two relaxed slabs, with the film still strained.", "shortest_distance_across_A": "The shortest distance between an atom of the substrate and one of the film.", "interface_dipole_eV": "How far joining raises the film's levels against the substrate's, from where a common vacuum level puts them."}, "search": ["the learned potential PET-MAD, with D3's dispersion, relaxed 32 placings, and has a work of separation of 1.00 J/m² for this one", "Ca₃V₂O₈ ends, before relaxing and in one cell of its face, in O, CaO at 0.4 Å, V at 1.2 Å, CaO₂ at 1.9 Å (the cut goes through a plane of O₂, and leaves it partly filled, with O)", "HfSiS ends, before relaxing and in one cell of its face, in S, Hf at 0.9 Å"], "other_endings": [], "bonding": "shortest distance across 2.20 Å (Hf–O, the film's atom first); contacts within 1.17 times their covalent radii and 0.7 Å of both atoms' shortest: Hf–O 5.2 per nm² at 2.20–2.42 Å, S–Ca 7.8 per nm² at 2.72–3.22 Å, S–V 2.6 per nm² at 2.76–2.81 Å, Hf–Ca 1.3 per nm² at 3.19 Å", "structure": {"cell_A": [[0.0, 7.035, 0.0], [-10.967, 0.0, 0.0], [0.0, 0.0, 50.4]], "symbols": "O Ca O V O O Ca O O V O Ca O O Ca O V O O Ca O O V O Ca O O Ca O V O O Ca O O V O Ca O O Ca O V O O Ca O O V O Ca O O Ca O V O O Ca O O V O Ca O O Ca O V O O Ca O O V O Ca O O Ca O V O O Ca O O V O Ca O O Ca O V O O Ca O O V O Ca O O Ca O V O O Ca O O V O Ca O O Ca O V O O Ca O O V O Ca O S Hf Si Si Hf S S Hf Si Si Hf S S Hf Si Si Hf S S Hf Si Si Hf S S Hf Si Si Hf S S Hf Si Si Hf S S Hf Si Si Hf S S Hf Si Si Hf S S Hf Si Si Hf S S Hf Si Si Hf S S Hf Si Si Hf S S Hf Si Si Hf S", "substrate_atoms": 130, "positions_from_the_learned_potential_A": [[-3.39, 4.15, 6.9], [-5.41, 4.88, 7.63], [-3.47, 1.53, 7.65], [-2.91, 3.04, 8.08], [-1.32, 6.47, 8.69], [-4.21, 6.13, 9.12], [-5.25, 1.31, 9.16], [-3.91, 3.38, 9.47], [-1.18, 3.15, 8.45], [-2.65, 6.45, 9.77], [-2.79, 0.86, 10.64], [-10.9, 4.71, 10.81], [-2.35, 5.22, 10.92], [-5.66, 2.42, 11.23], [-2.67, 2.93, 11.57], [-5.42, 6.73, 11.74], [-0.0, 1.21, 12.44], [-4.08, 4.29, 13.11], [-1.4, 4.29, 13.11], [-2.74, 6.35, 13.26], [-1.4, 1.37, 13.42], [-4.08, 1.37, 13.42], [-5.48, 4.45, 14.09], [-5.48, 5.96, 14.83], [-2.74, 2.64, 14.93], [-0.0, 3.22, 15.28], [-2.74, 0.33, 15.51], [-5.48, 0.9, 15.86], [-2.74, 4.61, 15.96], [-2.74, 6.13, 16.7], [-1.34, 2.17, 17.37], [-4.14, 2.17, 17.37], [-5.48, 4.23, 17.52], [-4.14, 6.29, 17.68], [-1.34, 6.29, 17.68], [-2.74, 2.33, 18.35], [-2.74, 3.85, 19.09], [-0.0, 0.52, 19.19], [-2.74, 1.1, 19.54], [-5.48, 5.25, 19.77], [-2.74, 5.82, 20.12], [-5.48, 2.5, 20.22], [-0.0, 4.02, 20.96], [-4.08, 0.06, 21.63], [-1.4, 0.06, 21.63], [-2.74, 2.12, 21.78], [-1.4, 4.17, 21.94], [-4.08, 4.17, 21.94], [-5.48, 0.27, 22.58], [-5.49, 1.82, 23.21], [-2.76, 5.57, 23.38], [-0.02, 5.95, 23.81], [-2.67, 3.28, 24.07], [-5.4, 3.77, 24.23], [-2.54, 0.5, 24.45], [-2.69, 2.01, 25.21], [-1.42, 5.34, 26.53], [-4.12, 5.13, 25.97], [-5.5, 0.1, 26.15], [-4.19, 2.08, 26.0], [-1.29, 2.2, 26.19], [-3.0, 5.33, 27.25], [-3.52, 6.78, 28.03], [-0.01, 3.65, 27.4], [-3.4, 3.92, 28.2], [-8.87, 4.15, 6.9], [-10.89, 4.88, 7.63], [-8.96, 1.53, 7.65], [-8.39, 3.04, 8.08], [-6.8, 6.47, 8.69], [-9.7, 6.13, 9.12], [-10.73, 1.31, 9.16], [-9.39, 3.38, 9.47], [-6.66, 3.15, 8.45], [-8.14, 6.45, 9.77], [-8.27, 0.86, 10.64], [-5.41, 4.71, 10.81], [-7.83, 5.22, 10.92], [-0.18, 2.42, 11.23], [-8.15, 2.93, 11.57], [-10.9, 6.73, 11.74], [-5.48, 1.21, 12.44], [-9.56, 4.29, 13.11], [-6.89, 4.29, 13.11], [-8.23, 6.35, 13.26], [-6.89, 1.37, 13.42], [-9.56, 1.37, 13.42], [-10.97, 4.45, 14.09], [-10.97, 5.96, 14.83], [-8.23, 2.64, 14.93], [-5.48, 3.22, 15.28], [-8.23, 0.33, 15.51], [-10.97, 0.9, 15.86], [-8.23, 4.61, 15.96], [-8.23, 6.13, 16.7], [-6.82, 2.17, 17.37], [-9.63, 2.17, 17.37], [-10.97, 4.23, 17.52], [-9.63, 6.29, 17.68], [-6.82, 6.29, 17.68], [-8.23, 2.33, 18.35], [-8.23, 3.85, 19.09], [-5.48, 0.52, 19.19], [-8.23, 1.1, 19.54], [-10.97, 5.25, 19.77], [-8.23, 5.82, 20.12], [-10.97, 2.5, 20.22], [-5.48, 4.02, 20.96], [-9.56, 0.06, 21.63], [-6.89, 0.06, 21.63], [-8.23, 2.12, 21.78], [-6.89, 4.17, 21.94], [-9.56, 4.17, 21.94], [-10.97, 0.16, 22.59], [-0.01, 1.63, 23.41], [-8.13, 5.55, 23.41], [-5.49, 6.13, 23.84], [-8.41, 3.27, 24.07], [-10.91, 3.69, 24.1], [-8.44, 0.49, 24.46], [-8.3, 2.0, 25.22], [-6.87, 5.12, 25.94], [-9.57, 5.32, 26.51], [-0.01, 0.18, 25.78], [-9.67, 2.17, 26.23], [-6.77, 2.09, 25.97], [-7.99, 5.32, 27.23], [-7.47, 6.78, 28.01], [-5.49, 3.48, 27.3], [-7.58, 3.92, 28.2], [-7.32, 0.08, 43.5], [-5.49, 5.35, 42.55], [-7.32, 5.35, 40.45], [-5.49, 0.08, 40.43], [-7.32, 0.08, 38.33], [-5.49, 5.35, 37.46], [-7.32, 0.08, 35.55], [-5.49, 5.35, 34.69], [-7.32, 5.36, 32.53], [-5.49, 0.08, 32.51], [-7.37, 0.06, 30.28], [-5.49, 5.34, 29.62], [-3.66, 0.08, 43.5], [-1.83, 5.35, 42.55], [-3.66, 5.35, 40.45], [-1.84, 0.08, 40.43], [-3.66, 0.08, 38.33], [-1.83, 5.35, 37.46], [-3.66, 0.08, 35.55], [-1.83, 5.35, 34.69], [-3.66, 5.36, 32.53], [-1.85, 0.08, 32.57], [-3.61, 0.06, 30.29], [-1.6, 5.36, 29.68], [-0.01, 0.08, 43.5], [-9.14, 5.35, 42.55], [-0.01, 5.35, 40.45], [-9.15, 0.08, 40.43], [-0.01, 0.08, 38.33], [-9.15, 5.35, 37.46], [-0.01, 0.08, 35.55], [-9.15, 5.35, 34.69], [-0.01, 5.37, 32.65], [-9.13, 0.08, 32.57], [-0.01, 0.14, 30.56], [-9.38, 5.37, 29.67], [-7.32, 3.6, 43.5], [-5.49, 1.84, 42.55], [-7.32, 1.84, 40.45], [-5.49, 3.6, 40.43], [-7.32, 3.59, 38.33], [-5.49, 1.83, 37.46], [-7.32, 3.59, 35.55], [-5.49, 1.84, 34.69], [-7.32, 1.83, 32.52], [-5.49, 3.59, 32.53], [-7.4, 3.61, 30.36], [-5.49, 1.8, 29.47], [-3.66, 3.6, 43.5], [-1.83, 1.84, 42.55], [-3.66, 1.84, 40.45], [-1.84, 3.6, 40.43], [-3.66, 3.59, 38.33], [-1.83, 1.83, 37.46], [-3.66, 3.59, 35.55], [-1.83, 1.84, 34.69], [-3.67, 1.83, 32.53], [-1.85, 3.59, 32.6], [-3.58, 3.61, 30.36], [-1.69, 1.86, 29.51], [-0.01, 3.6, 43.5], [-9.14, 1.84, 42.55], [-0.01, 1.84, 40.45], [-9.15, 3.6, 40.43], [-0.01, 3.59, 38.33], [-9.15, 1.83, 37.46], [-0.01, 3.59, 35.55], [-9.15, 1.84, 34.69], [-0.01, 1.83, 32.66], [-9.13, 3.59, 32.6], [-0.01, 3.57, 30.64], [-9.29, 1.86, 29.52]], "relaxed_positions_A": [[-3.39, 4.15, 6.9], [-5.41, 4.88, 7.63], [-3.47, 1.53, 7.65], [-2.91, 3.04, 8.08], [-1.32, 6.47, 8.69], [-4.21, 6.13, 9.12], [-5.25, 1.31, 9.16], [-3.91, 3.38, 9.47], [-1.18, 3.15, 8.45], [-2.65, 6.45, 9.77], [-2.79, 0.86, 10.64], [-10.9, 4.71, 10.81], [-2.35, 5.22, 10.92], [-5.66, 2.42, 11.23], [-2.67, 2.93, 11.57], [-5.42, 6.73, 11.74], [0.0, 1.21, 12.44], [-4.08, 4.29, 13.11], [-1.4, 4.29, 13.11], [-2.74, 6.35, 13.26], [-1.4, 1.37, 13.42], [-4.08, 1.37, 13.42], [-5.48, 4.45, 14.09], [-5.48, 5.96, 14.83], [-2.74, 2.64, 14.93], [0.0, 3.22, 15.28], [-2.74, 0.33, 15.51], [-5.48, 0.9, 15.86], [-2.74, 4.61, 15.96], [-2.74, 6.13, 16.7], [-1.34, 2.17, 17.37], [-4.14, 2.17, 17.37], [-5.48, 4.23, 17.52], [-4.14, 6.29, 17.68], [-1.34, 6.29, 17.68], [-2.74, 2.33, 18.35], [-2.74, 3.85, 19.09], [0.0, 0.52, 19.19], [-2.74, 1.1, 19.54], [-5.48, 5.25, 19.77], [-2.74, 5.82, 20.12], [-5.48, 2.5, 20.22], [0.0, 4.02, 20.96], [-4.08, 0.06, 21.63], [-1.4, 0.06, 21.63], [-2.74, 2.12, 21.78], [-1.4, 4.17, 21.94], [-4.08, 4.17, 21.94], [-5.48, 0.27, 22.59], [-5.51, 1.84, 23.18], [-2.7, 5.54, 23.44], [-0.07, 5.96, 23.82], [-2.78, 3.26, 24.03], [-5.31, 3.74, 24.27], [-2.54, 0.52, 24.39], [-2.7, 2.0, 25.19], [-1.42, 5.31, 26.44], [-4.12, 5.09, 25.93], [-5.49, 0.04, 26.37], [-4.19, 2.04, 26.0], [-1.27, 2.24, 26.1], [-2.98, 5.3, 27.22], [-3.53, 6.76, 27.95], [-0.03, 3.65, 27.43], [-3.4, 3.89, 28.16], [-8.87, 4.15, 6.9], [-10.89, 4.88, 7.63], [-8.96, 1.53, 7.65], [-8.39, 3.04, 8.08], [-6.8, 6.47, 8.69], [-9.7, 6.13, 9.12], [-10.73, 1.31, 9.16], [-9.39, 3.38, 9.47], [-6.66, 3.15, 8.45], [-8.14, 6.45, 9.77], [-8.27, 0.86, 10.64], [-5.41, 4.71, 10.81], [-7.83, 5.22, 10.92], [-0.18, 2.42, 11.23], [-8.15, 2.93, 11.57], [-10.9, 6.73, 11.74], [-5.48, 1.21, 12.44], [-9.56, 4.29, 13.11], [-6.89, 4.29, 13.11], [-8.23, 6.35, 13.26], [-6.89, 1.37, 13.42], [-9.56, 1.37, 13.42], [-10.97, 4.45, 14.09], [-10.97, 5.96, 14.83], [-8.23, 2.64, 14.93], [-5.48, 3.22, 15.28], [-8.23, 0.33, 15.51], [-10.97, 0.9, 15.86], [-8.23, 4.61, 15.96], [-8.23, 6.13, 16.7], [-6.82, 2.17, 17.37], [-9.63, 2.17, 17.37], [-10.97, 4.23, 17.52], [-9.63, 6.29, 17.68], [-6.82, 6.29, 17.68], [-8.23, 2.33, 18.35], [-8.23, 3.85, 19.09], [-5.48, 0.52, 19.19], [-8.23, 1.1, 19.54], [-10.97, 5.25, 19.77], [-8.23, 5.82, 20.12], [-10.97, 2.5, 20.22], [-5.48, 4.02, 20.96], [-9.56, 0.06, 21.63], [-6.89, 0.06, 21.63], [-8.23, 2.12, 21.78], [-6.89, 4.17, 21.94], [-9.56, 4.17, 21.94], [-10.96, 0.17, 22.6], [-0.02, 1.67, 23.36], [-8.02, 5.51, 23.53], [-5.52, 6.13, 23.84], [-8.38, 3.22, 24.03], [-10.79, 3.68, 24.25], [-8.49, 0.46, 24.45], [-8.28, 1.96, 25.21], [-6.88, 5.04, 25.86], [-9.58, 5.23, 26.37], [0.01, 0.14, 25.81], [-9.67, 2.19, 26.17], [-6.76, 2.03, 25.97], [-8.01, 5.26, 27.15], [-7.48, 6.72, 27.88], [-5.49, 3.46, 27.31], [-7.59, 3.89, 28.14], [-7.33, 0.06, 43.51], [-5.5, 5.34, 42.56], [-7.33, 5.34, 40.46], [-5.5, 0.06, 40.45], [-7.33, 0.06, 38.34], [-5.5, 5.34, 37.47], [-7.33, 0.06, 35.56], [-5.5, 5.34, 34.7], [-7.33, 5.34, 32.52], [-5.5, 0.06, 32.48], [-7.38, 0.03, 30.27], [-5.51, 5.33, 29.57], [-3.67, 0.06, 43.51], [-1.84, 5.34, 42.56], [-3.67, 5.34, 40.46], [-1.85, 0.06, 40.45], [-3.67, 0.06, 38.34], [-1.84, 5.34, 37.47], [-3.67, 0.06, 35.56], [-1.84, 5.34, 34.7], [-3.67, 5.35, 32.52], [-1.87, 0.07, 32.55], [-3.62, 0.04, 30.27], [-1.61, 5.35, 29.62], [-0.01, 0.06, 43.51], [-9.15, 5.34, 42.56], [-0.02, 5.34, 40.46], [-9.16, 0.06, 40.45], [-0.02, 0.06, 38.34], [-9.15, 5.34, 37.47], [-0.02, 0.06, 35.56], [-9.15, 5.34, 34.7], [-0.01, 5.35, 32.64], [-9.13, 0.07, 32.55], [-0.01, 0.12, 30.53], [-9.39, 5.35, 29.6], [-7.33, 3.58, 43.51], [-5.5, 1.82, 42.56], [-7.33, 1.82, 40.46], [-5.5, 3.58, 40.45], [-7.33, 3.58, 38.34], [-5.5, 1.82, 37.47], [-7.33, 3.58, 35.56], [-5.5, 1.82, 34.7], [-7.32, 1.81, 32.51], [-5.5, 3.57, 32.51], [-7.4, 3.6, 30.33], [-5.51, 1.77, 29.43], [-3.67, 3.58, 43.51], [-1.84, 1.82, 42.56], [-3.67, 1.82, 40.46], [-1.85, 3.58, 40.45], [-3.67, 3.58, 38.34], [-1.84, 1.82, 37.47], [-3.67, 3.58, 35.56], [-1.84, 1.82, 34.7], [-3.68, 1.81, 32.51], [-1.87, 3.58, 32.58], [-3.6, 3.6, 30.33], [-1.68, 1.84, 29.47], [-0.01, 3.58, 43.51], [-9.15, 1.82, 42.56], [-0.02, 1.82, 40.46], [-9.16, 3.58, 40.45], [-0.02, 3.58, 38.34], [-9.15, 1.82, 37.47], [-0.02, 3.58, 35.56], [-9.15, 1.82, 34.7], [-0.01, 1.81, 32.65], [-9.12, 3.58, 32.58], [-0.01, 3.55, 30.62], [-9.3, 1.84, 29.48]], "largest_force_eV_per_A": 0.058}, "notes_on_the_results": {"warnings": ["Ca₃V₂O₈'s bare levels, and so the dipole, are those of its partly filled plane, and may be far from a real surface's. So may the line-up, where the crystals hardly bond.", "HfSiS has few states at its Fermi level, which its faces, strain or doping can therefore move, and it's calculated without spin–orbit coupling."]}, "run_times": ["structure search with the learned potential PET-MAD and D3 (202 atoms): 456 s on 16 vCPUs (AMD EPYC).", "r²SCAN+rVV10 potentials and edges of a bulk crystal in our DFT code (13 atoms): 6 s on 16 vCPUs (AMD EPYC).", "HSE06 band edges of a bulk crystal in our DFT code (13 atoms): 10 s on 16 vCPUs (AMD EPYC).", "r²SCAN+rVV10 relaxation of a slab in our DFT code, 3 runs (72 to 202 atoms): 73 to 1,242 s each on 16 vCPUs (AMD EPYC, Intel Xeon).", "r²SCAN+rVV10 single point of a slab in our DFT code, 2 runs (130 to 202 atoms): 172 to 1,088 s each on 60 vCPUs (Intel Xeon).", "r²SCAN+rVV10 single point of a slab in our DFT code (72 atoms): 122 s on 16 vCPUs (Intel Xeon)."]}